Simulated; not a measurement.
{"formula": "Ba4La2Cu2O9", "space_group": "P-4n2", "property": "effective masses", "method": {"name": "r²SCAN without spin–orbit coupling or phonons, as the bare bands' conductivity masses, averaged over each edge's carriers at 300 K", "program": "The DFT code and BoltzTraP2 26.3.1"}, "notes": ["A carrier's mass is the harmonic mean over directions.", "The distance to the next band is the least at one k-point, among the states within 0.1 eV of the edge.", "The moments are held in their order, which a real crystal may have lost at 300 K. Another order, even of nearly the same energy, can halve or double a heavy mass.", "Values are capped at 50 mₑ. A heavier mass is only rough, and the interpolation's noise can make it far too light.", "The remaining notes are on the crystal's structure and ground state.", "r²SCAN can choose the wrong magnetic order, or give one to a crystal that really has none."], "caution": "Some of these results are doubtful; see the notes after them.", "structure": {"cell": {"a": 12.037, "c": 3.907}, "sites": [["Ba", "8i", 0.1116, 0.1702, 0.7578], ["La", "4f", 0.3885, 0.1115, 0.25], ["Cu", "4f", 0.1044, 0.3956, 0.25], ["O", "2a", 0, 0, 0], ["O", "4f", 0.2529, 0.2471, 0.25], ["O", "4g", 0.4037, 0.9037, 0.25], ["O", "8i", 0.0206, 0.713, 0.2508]], "relaxed_in": "r²SCAN", "starting_structure": "a guess, made by putting other elements into another crystal's structure, and relaxing or resizing it with learned potentials"}, "values": {"electron_mass_mₑ": 3.4, "electron_masses_by_direction_mₑ": {"in the ab plane": "over 50", "along c": 1.1}, "electron_density_of_states_mass_mₑ": 8.9, "effective_density_of_conduction_states_at_300_K_per_cm3": 6.6e+20, "distance_to_the_next_conduction_band_of_its_spin_eV": 0.0, "hole_mass_mₑ": 1.2, "hole_masses_by_direction_mₑ": {"in the ab plane": "over 50", "along c": 0.39}, "hole_density_of_states_mass_mₑ": 5.5, "effective_density_of_valence_states_at_300_K_per_cm3": 3.3e+20, "distance_to_the_next_valence_band_of_its_spin_eV": 0.0}, "ground_state": {"method": "r²SCAN", "program": "dft", "energy_above_hull_meV_per_atom": 0, "magnetic_order": "antiferromagnetic"}, "notes_on_the_results": {"notes": ["Electrons: 84 mₑ in the ab plane and 1.15 along c, with a harmonic mean of 3.36. Their density-of-states mass, with all bands and valleys, is 8.87 mₑ. At the edge's own wavevector, the next band of its spin lies 0.02 eV higher. Among the states within 0.1 eV of the edge, that vertical distance falls to zero.", "Holes: 69 mₑ in the ab plane and 0.39 along c, with a harmonic mean of 1.15. Their density-of-states mass, with all bands and valleys, is 5.54 mₑ. At the edge's own wavevector, the next band of its spin lies 0.03 eV lower. Among the states within 0.1 eV of the edge, that vertical distance falls to zero.", "The gap of these bands, 1.32 eV, is well under HSE06's, 3.55, but HSE06 can overstate the gaps of such compounds, so either may be the nearer.", "The magnetic cell is twice as large as the crystal's primitive cell. That folds the bands, so the next band can be the same one, brought from another wavevector.", "The remaining notes are on the crystal's structure and ground state.", "Without a U, the gap in r²SCAN of a compound with moments on an open d shell can be several times too narrow."], "on_the_method": {"known_error": "We have no test on magnets or on bands as narrow as its electrons', whose masses depend strongly on the functional, and whose real carriers often hop as small polarons."}}, "run_times": {"this_property": ["r²SCAN single point with band energies, 9 runs (68 atoms, 45 k-points, spin-polarised): from 86 s (bands at 11 k-points) to 9.0 min (bands at 108 k-points) on 16 vCPUs (AMD EPYC), summing to 59 min.", "BoltzTraP2, band interpolation and Boltzmann transport (68 atoms, 16 bands, 117 irreducible k-points): 3 s on 4 vCPUs (AMD EPYC).", "Together these used 16 vCPU-hours."]}}